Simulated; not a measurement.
{"formula": "NaCr3S5", "space_group": "C2/m", "property": "magnetic ground state among collinear orders", "method": {"name": "r²SCAN", "program": "dft", "known_error": "On insulators without a U in our tests, it told rightly whether a magnet has a net moment or is an antiferromagnet in 124 of 135, missed measured ordered moments by 0.4 μB on average, and gave an order to 9 of 22 that really have none. Its competing phases and elements may have used any of our builds. Put on one zero, their energies agreed within 0.13 meV per atom in nine of ten, but about one magnetic run in fifty ended in another state."}, "notes": ["The moments are spins alone, and a site's is that within a sphere whose radius is about 0.4 of its atom's shortest bond.", "A label such as Cr1 counts that element's sites, in the structure's order."], "caution": "Some of these results are doubtful; see the notes after them.", "values": {"magnetic_order": "antiferromagnetic", "kind_of_order_is_decided_in_this_method": true, "net_moment_μB_per_formula_unit": 0.0, "site_moments_μB": {"Cr1": [2.76, -2.76], "Cr2": [2.66, -2.66], "Cr3": [2.66, -2.66], "Cr4": [2.73, -2.73, 2.68, -2.68], "S1": [0.03, -0.03], "S2": [0.1, -0.1, 0.04, -0.04], "S3": [0.07, -0.07], "S4": [0.06, -0.06], "S5": [0.02, -0.02]}, "list_of_orders": [{"order": "the ground state's order (spins opposed in all of the Cr3–Cr4 pairs at 3.01 Å, none of the Cr3–Cr3 pairs at 3.38 Å, half of the Cr2–Cr4 pairs at 3.45 Å, half of the Cr2–Cr3 pairs at 4.30 Å and all of the Cr3–Cr4 pairs at 4.62 Å)", "energy_meV_per_magnetic_atom": -6.2}, {"order": "spins opposed in all of the Cr3–Cr4 pairs at 3.01 Å, none of the Cr3–Cr3 pairs at 3.38 Å, all of the Cr2–Cr4 pairs at 3.45 Å, none of the Cr2–Cr3 pairs at 4.30 Å and all of the Cr3–Cr4 pairs at 4.62 Å", "energy_meV_per_magnetic_atom": -4.1}, {"order": "spins opposed in all of the Cr3–Cr4 pairs at 3.01 Å, none of the Cr3–Cr3 pairs at 3.38 Å, none of the Cr2–Cr4 pairs at 3.45 Å, all of the Cr2–Cr3 pairs at 4.30 Å and all of the Cr3–Cr4 pairs at 4.62 Å", "energy_meV_per_magnetic_atom": -3.4}, {"order": "parallel spins", "energy_meV_per_magnetic_atom": 0}]}, "structure": {"cell": {"a": 19.073, "b": 3.499, "c": 12.123, "beta": 124.16}, "sites": [["Na", "4i", 0.2395, 0, 0.2983], ["Cr", "2a", 0, 0, 0], ["Cr", "2c", 0, 0, 0.5], ["Cr", "4i", 0.338, 0, 0.1127], ["Cr", "4i", 0.4779, 0, 0.72], ["S", "4i", 0.0715, 0, 0.8881], ["S", "4i", 0.1017, 0, 0.4339], ["S", "4i", 0.2433, 0, 0.8805], ["S", "4i", 0.4128, 0, 0.8403], ["S", "4i", 0.4251, 0, 0.3489]], "relaxed_in": "r²SCAN", "starting_structure": "a guess, made by putting other elements into another crystal's structure, and relaxing or resizing it with learned potentials"}, "ground_state": {"method": "r²SCAN", "program": "dft", "energy_above_hull_meV_per_atom": 18}, "notes_on_the_results": {"notes": ["By their coarse meshes of k-points, the list's energies can be several meV off.", "Spins are opposed in all of the Cr3–Cr4 pairs at 2.91 Å and in none of the Cr3–Cr3 pairs at 3.39 Å.", "This is the lowest state found from 38 collinear starts. The list's distances and energies, per Cr, are from rougher runs with fewer k-points, on the structure relaxed from parallel spins. With the two compared states relaxed and with the full k-points, this state lies 16.2 meV per Cr below parallel spins. The list leaves out further states, from −2.7 up.", "In its magnetic order, a distortion shifts atoms by up to 0.04 Å, which is averaged out in the structure that is given.", "Without a U, the gap in r²SCAN of a compound with moments on an open d shell can be several times too narrow."]}}